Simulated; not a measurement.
{"series": "The 180° wall on (010), with the tetragonal pattern kept and the polar layers in register, moving so that each oxygen stays within its own tetrahedron of cations, with Sr in place of a cation paired with a vacancy of O, neutral, at (0, 0, 0) and (0.25, −0.25, 0.25) of the non-polar parent's cell, in a supercell of 216 sites", "what_changes": "the crystal", "about": "These values are gathered from the members' own records, and the series may have further members that aren't given here. A pair of members is compared in the methods that have both. The methods disagree on it if two put it in opposite orders, each by more than any stated margin, and it's otherwise too close to tell if one is within that margin. Signs are counted likewise. A percentage is null where the mean size is within the margin. Agreement between methods doesn't show that they're right.", "quantities": [{"quantity": "the defect's binding energy to the wall, in eV", "methods_and_checks": ["Plane-wave PAW DFT at 0 K in the DFT code. The structures are r²SCAN+rVV10's, and the other methods are single points on those, scaled to their own lattices. No measured binding energy was found. In cells of 1.5 to 2.25 times the area, those of 54 cases in wurtzites changed on average by 7% of their mean size (one more took another form), three in PbTiO₃ by 27% and nine in HfO₂ by 23%."], "members": [{"member": "HfO₂", "note": "Deep in A the defect shifted 1 of the rows beside it by over a third of a reversal. The defect's own distortion blurs where the wall lies, so the wall's places are only numbered, as the bands join them. A wall can slide as it relaxes, and several starts can end as one, so the numbered places needn't be those where it was put, nor evenly spaced. In 3 of the 6 relaxed structures, which are marked below, a host atom lies over 1 Å from its place in the clean cell, so the defect has changed its form there. Any value that rests on them includes that change, which in so narrow a cell can take in a whole layer of oxygen. Such a layer can be half reversed, so the wall's places are then only nominal, a lower form at one place may have been refused as another's, and one step's barrier isn't like for like with other defects'."}, {"member": "Hf₀.₅Zr₀.₅O₂ (ordered, in planes that alternate along c)", "note": "Deep in A the defect shifted 1 of the rows beside it by over a third of a reversal. The defect's own distortion blurs where the wall lies, so the wall's places are only numbered, as the bands join them. A wall can slide as it relaxes, and several starts can end as one, so the numbered places needn't be those where it was put, nor evenly spaced. In 3 of the 5 relaxed structures, which are marked below, a host atom lies over 1 Å from its place in the clean cell, so the defect has changed its form there. Any value that rests on them includes that change, which in so narrow a cell can take in a whole layer of oxygen. Such a layer can be half reversed, so the wall's places are then only nominal, a lower form at one place may have been refused as another's, and one step's barrier isn't like for like with other defects'. "}], "agreement": {"margin": 0.02, "all methods": {"on_each_member's_sign": {"agree": 2, "disagree": 0}, "on_each_pair's_order": {"agree": 1, "disagree": 0}}}}, {"quantity": "the highest climb to pass the defect, in the harder direction, less the clean wall's barrier, in eV"}]}